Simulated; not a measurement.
{"material": "P-4m2 HgCdTe₂(001) [zincblende (100)] on I4/mmm Ca₄P₂O(001)", "family": "junctions of semiconductors and insulators", "design": {"substrate": "Ca4P2O", "film": "HgCdTe2", "fit": 1}, "method": "One abrupt interface between two stoichiometric slabs in vacuum, at 0 K, with the film strained to the substrate. Indices are on the axes of each space group's standard setting. Each crystal was relaxed beforehand in r²SCAN+rVV10 in VASP. The learned potential PET-MAD ranked its faces and endings, and with D3 chose the arrangement, and but for magnetic metals and some other magnets set the film's thinning and inner displacements and each slab's far face, which DFT holds as they are. r²SCAN+rVV10 in our DFT code (PAW, 480 eV, dipole correction) relaxed up to 6 Å on each side of the interface, and the same atoms of each slab alone, for up to three pairs of endings. The values are those of the pair with the highest work of separation less the cost of its two cuts, which is the potential's less what the bare slabs gain in DFT. Band edges are those of the unstrained bulk crystals in HSE06, plus any spin–orbit shift from r²SCAN in VASP, lined up by the atoms' potentials in each slab's middle, and followed to the interface along any field there.", "check_against_measurements": {"summary": "The valence offsets were compared with published measurements on 103 pairs, whatever face was measured, and the conduction offsets on 40, many of them derived from measured gaps. They were 0.91 and 0.93 eV off (root mean square). Half of the valence offsets were within 0.38 eV, but 19 missed by over 1 eV, and the worst by 3.9 eV. Sorted afterwards, those with a face that is said to be made neutral by a partly filled plane, or with a warning of a field, did no better than predicting no change, and those with a gap of over 6 eV were about 1.2 eV off. The work and the dipole are unchecked. About a fifth of the library was added after this comparison: most of its magnets, ordered alloys and semimetals, every crystal of over 24 atoms, and those with Pr, Nd or a noble gas.", "properties": {"valence offset": {"bar": "missed, with a mean error in a change of 0.92 eV, against a bar of 0.35 and 1.76 for predicting no change", "least_change_taken_as_resolved": "0.95 eV"}, "conduction offset": {"bar": "missed, with a mean error in a change of 0.70 eV, against a bar of 0.35 and 1.42 for predicting no change", "least_change_taken_as_resolved": "0.95 eV"}}}, "warnings": ["Spin–orbit coupling may close or invert HgCdTe₂'s gap, which these edges don't allow for, so they may be out by a few tenths of an eV.", "Under this face, HgCdTe₂'s ordered cell has planes with unlike shares of Hg and Cd, where a random alloy's are alike. So its bare levels and the values belong to this ordering and ending, and needn't be the alloy's.", "HgCdTe₂ is a small ordered cell, which stands for a crystal whose mixed atoms are usually disordered. Its gap and band edges may differ from a random one's by a few tenths of an eV.", "Nothing tests how far the two crystals would react in time, or whether this interface could be grown. Other faces, endings or oxygen contents can give very different values."], "caution": "Some of these results are doubtful; see the notes after them.", "substrate": {"formula": "Ca4P2O", "space_group": "I4/mmm", "lattice_lengths_A": [4.483, 4.483, 15.008], "face": "(001)", "cells_in_the_ending": 1, "outer_planes_before_relaxing": "Ca, P at 0.6 Å, Ca₂O at 2.6 Å", "on_the_relaxed_bare_face": "each element's outermost atom lies at a depth of 0.0 Å for Ca, 0.4 Å for P and 2.5 Å for O", "hse06_gap_eV": 2.04, "r2scan_rvv10_gap_without_spin_orbit_coupling_eV": 1.58, "spin_orbit_coupling_included": false, "bare_ionisation_energy_eV": 3.94, "bare_electron_affinity_eV": 1.91}, "film": {"formula": "HgCdTe2", "space_group": "P-4m2", "lattice_lengths_A": [4.609, 4.609, 6.555], "face": "(001)", "cells_in_the_ending": 2, "outer_planes_before_relaxing": "Hg, Te₂ at 1.6 Å", "on_the_relaxed_bare_face": "each element's outermost atom lies at a depth of 0.0 Å for Hg, 0.1 Å for Te and 1.9 Å for Cd", "note": "The lattice lengths are the unstrained crystal's, and the bare levels the strained film's.", "hse06_gap_eV": 0.43, "r2scan_rvv10_gap_without_spin_orbit_coupling_eV": 0.29, "spin_orbit_coupling_included": true, "bare_ionisation_energy_eV": 4.98, "bare_electron_affinity_eV": 4.55}, "fit": "2 cells of HgCdTe₂(001) on 2 of Ca₄P₂O(001), with [110] along [1-10], in 40.2 Å² and 74 atoms; the film is strained by −2.7% and −2.7% in the plane and +3.9% along its normal", "values": {"valence_offset_eV": 0.49, "conduction_offset_eV": -1.12, "work_of_separation_J_per_m2": 0.8, "shortest_distance_across_A": 2.54, "interface_dipole_eV": 1.52, "alignment": "straddling (type I), with the lower conduction edge in HgCdTe₂ and the higher valence edge in HgCdTe₂"}, "standard_errors": {}, "definitions": {"valence_offset_eV": "The film's valence edge less the substrate's.", "conduction_offset_eV": "The film's conduction edge less the substrate's.", "work_of_separation_J_per_m2": "The energy to part the interface into two relaxed slabs, with the film still strained.", "shortest_distance_across_A": "The shortest distance between an atom of the substrate and one of the film.", "interface_dipole_eV": "How far joining raises the film's levels against the substrate's, from where a common vacuum level puts them."}, "search": ["the learned potential PET-MAD, with D3's dispersion, relaxed 32 placings, and has a work of separation of 0.83 J/m² for this one", "Ca₄P₂O ends, before relaxing and in one cell of its face, in Ca, P at 0.6 Å, Ca₂O at 2.6 Å", "HgCdTe₂(001) is made neutral by a partly filled outer plane, and ends, before relaxing and in 2 cells of its face, in Hg, Te₂ at 1.6 Å", "HgCdTe₂'s indices are on its ordered cell's axes, and its (001) is the (100) face of its parent zincblende"], "other_endings": [], "bonding": "shortest distance across 2.54 Å (Hg–P, the film's atom first); contacts within 1.17 times their covalent radii and 0.7 Å of both atoms' shortest: Hg–P 2.5 per nm² at 2.54 Å, Te–Ca 5.0 per nm² at 3.16 Å", "structure": {"cell_A": [[4.483, 4.483, 0.0], [-4.483, 4.483, 0.0], [0.0, 0.0, 60.48]], "symbols": "Ca P Ca Ca O P Ca Ca P Ca Ca O P Ca Ca P Ca Ca O P Ca Ca P Ca Ca O P Ca Ca P Ca Ca O P Ca Ca P Ca Ca O P Ca Hg Te Te Cd Cd Te Te Hg Hg Te Te Cd Cd Te Te Hg Hg Te Te Cd Cd Te Te Hg Hg Te Te Cd Cd Te Te Hg", "substrate_atoms": 42, "positions_from_the_learned_potential_A": [[0.0, 0.01, 6.68], [2.24, 2.24, 7.12], [-2.24, 4.48, 9.19], [-0.0, 2.24, 9.19], [-0.0, 8.96, 9.15], [2.24, 2.24, 11.25], [-0.0, 8.97, 11.8], [2.24, 2.24, 14.11], [0.0, 0.0, 14.67], [0.0, 2.24, 16.71], [-2.24, 4.48, 16.71], [2.24, 2.24, 16.71], [0.0, 0.0, 18.75], [2.24, 2.24, 19.31], [-4.48, 4.48, 21.61], [2.24, 2.24, 22.17], [-2.23, 4.5, 24.22], [0.04, 2.24, 24.25], [0.0, 8.96, 24.23], [2.23, 2.24, 26.2], [0.06, 8.86, 26.81], [0.0, 4.49, 6.68], [2.24, 6.72, 7.12], [2.24, 4.48, 9.19], [-0.0, 6.72, 9.19], [-0.0, 4.48, 9.15], [2.24, 6.72, 11.25], [-0.0, 4.48, 11.8], [-2.24, 2.24, 14.11], [0.0, 4.48, 14.67], [0.0, 6.72, 16.71], [2.24, 4.48, 16.71], [2.24, 6.72, 16.71], [0.0, 4.48, 18.75], [2.24, 6.72, 19.31], [0.0, 4.48, 21.61], [2.24, 6.72, 22.17], [2.25, 4.47, 24.21], [-0.05, 6.72, 24.18], [0.01, 4.49, 24.23], [2.21, 6.72, 26.22], [0.06, 4.58, 26.81], [-0.89, 6.72, 53.8], [0.97, 2.25, 53.67], [1.74, 6.73, 53.67], [1.36, 4.49, 51.92], [-3.13, 4.49, 51.92], [3.6, 4.47, 50.22], [-0.89, 4.5, 50.22], [-0.89, 6.73, 48.51], [-0.89, 2.24, 48.51], [1.36, 2.24, 46.8], [1.36, 6.73, 46.8], [1.36, 4.48, 45.11], [-3.13, 4.48, 45.11], [3.6, 4.48, 43.41], [-0.89, 4.48, 43.41], [-0.89, 6.73, 41.7], [-0.89, 2.24, 41.7], [1.36, 2.24, 39.99], [1.36, 6.73, 39.99], [1.36, 4.48, 38.3], [-3.13, 4.48, 38.3], [3.6, 4.48, 36.6], [-0.89, 4.48, 36.6], [-0.89, 6.73, 34.89], [-0.89, 2.24, 34.89], [1.34, 2.24, 33.2], [1.36, 6.72, 33.15], [1.26, 4.44, 31.5], [-3.22, 4.51, 31.5], [3.54, 4.21, 29.77], [-0.95, 4.75, 29.78], [-1.47, 2.24, 28.66]], "relaxed_positions_A": [[0.0, 0.01, 6.68], [2.24, 2.24, 7.12], [-2.24, 4.48, 9.19], [-0.0, 2.24, 9.19], [-0.0, 8.96, 9.15], [2.24, 2.24, 11.25], [0.0, 8.97, 11.8], [2.24, 2.24, 14.11], [0.0, 0.0, 14.67], [0.0, 2.24, 16.71], [-2.24, 4.48, 16.71], [2.24, 2.24, 16.71], [0.0, 0.0, 18.75], [2.24, 2.24, 19.31], [-4.48, 4.48, 21.61], [2.24, 2.24, 22.17], [-2.24, 4.51, 24.21], [0.02, 2.24, 24.25], [-0.0, 8.96, 24.24], [2.23, 2.24, 26.19], [0.03, 8.84, 26.8], [0.0, 4.49, 6.68], [2.24, 6.72, 7.12], [2.24, 4.48, 9.19], [-0.0, 6.72, 9.19], [-0.0, 4.48, 9.15], [2.24, 6.72, 11.25], [0.0, 4.48, 11.8], [-2.24, 2.24, 14.11], [0.0, 4.48, 14.67], [0.0, 6.72, 16.71], [2.24, 4.48, 16.71], [2.24, 6.72, 16.71], [0.0, 4.48, 18.75], [2.24, 6.72, 19.31], [0.0, 4.48, 21.61], [2.24, 6.72, 22.17], [2.24, 4.45, 24.21], [-0.04, 6.72, 24.17], [-0.0, 4.49, 24.24], [2.2, 6.72, 26.23], [0.03, 4.6, 26.8], [-0.86, 6.71, 53.8], [0.99, 2.25, 53.67], [1.77, 6.73, 53.67], [1.38, 4.49, 51.92], [-3.1, 4.49, 51.92], [3.63, 4.47, 50.22], [-0.86, 4.49, 50.22], [-0.86, 6.72, 48.51], [-0.86, 2.24, 48.51], [1.38, 2.24, 46.8], [1.38, 6.72, 46.8], [1.38, 4.48, 45.11], [-3.1, 4.48, 45.11], [3.62, 4.48, 43.41], [-0.86, 4.48, 43.41], [-0.86, 6.72, 41.7], [-0.86, 2.24, 41.7], [1.38, 2.24, 39.99], [1.38, 6.72, 39.99], [1.38, 4.48, 38.29], [-3.1, 4.48, 38.29], [3.62, 4.48, 36.6], [-0.86, 4.48, 36.6], [-0.86, 6.72, 34.89], [-0.86, 2.24, 34.89], [1.37, 2.24, 33.22], [1.39, 6.72, 33.17], [1.28, 4.44, 31.5], [-3.2, 4.52, 31.51], [3.57, 4.23, 29.81], [-0.92, 4.73, 29.81], [-1.5, 2.24, 28.66]], "largest_force_eV_per_A": 0.039}, "notes_on_the_results": {"known_limit": "Our DFT code often warns that a k-mesh, which is shifted off Γ, lacks the crystal's symmetry. For 107 bulk crystals with that warning, the HSE06 gaps were within 0.1 eV of VASP's. Its effect on the slabs is untested. ", "warnings": ["HgCdTe₂'s bare levels, and so the dipole, are those of its partly filled plane, and may be far from a real surface's. So may the line-up, where the crystals hardly bond.", "Alone, the slab of HgCdTe₂ has rearranged, moving an atom of Hg by 1.5 Å. Its bare levels are that slab's, and the work is measured against it."]}, "run_times": ["structure search with the learned potential PET-MAD and D3 (74 atoms): 105 s on 16 vCPUs (Intel Xeon).", "r²SCAN+rVV10 potentials and edges of a bulk crystal in our DFT code, 2 runs (4 to 7 atoms): 4 to 5 s each on 16 vCPUs (AMD EPYC).", "HSE06 band edges of a bulk crystal in our DFT code, 2 runs (4 to 7 atoms): 6 to 8 s each on 16 vCPUs (AMD EPYC).", "r²SCAN+rVV10 relaxation of a slab in our DFT code, 3 runs (32 to 74 atoms): 42 to 250 s each on 16 vCPUs (AMD EPYC, Intel Xeon).", "r²SCAN+rVV10 single point of a slab in our DFT code, 3 runs (32 to 74 atoms): 23 to 106 s each on 16 vCPUs (AMD EPYC, Intel Xeon)."]}